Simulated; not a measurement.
{"formula": "BaLa2TeO7", "space_group": "P2_1/c", "property": "band gap", "method": {"name": "HSE06, without phonons or spin–orbit coupling, but for the values that name the coupling", "program": "dft", "known_error": "In our tests on crystals other than halides to which it gave 4 to 6 eV, HSE06 missed 14 measured band gaps by 0.4 eV on average, nearly always too narrow, and 28 edges of absorption by as much, either way."}, "notes": ["HSE06's band edges were sought on its k-mesh, at points where the ground state's bands lie at or near their edges, and where its own levels pointed to a narrower gap. So a place that symmetry doesn't fix is usually taken from those bands, and is only rough.", "The change that spin–orbit coupling makes to the gap is from HSE06 made self-consistent with it.", "Coordinates of k are in the reciprocal axes of the conventional cell."], "structure": {"cell": {"a": 8.933, "b": 5.83, "c": 12.974, "beta": 105.3}, "sites": [["Ba", "4e", 0.0155, 0.0175, 0.3644], ["La", "4e", 0.302, 0.5117, 0.4186], ["La", "4e", 0.4346, 0.0103, 0.631], ["Te", "4e", 0.2185, 0.0212, 0.1628], ["O", "4e", 0.0019, 0.014, 0.1556], ["O", "4e", 0.1935, 0.2428, 0.0469], ["O", "4e", 0.2043, 0.737, 0.5658], ["O", "4e", 0.2433, 0.2171, 0.758], ["O", "4e", 0.2609, 0.6791, 0.7864], ["O", "4e", 0.4403, 0.0339, 0.1782], ["O", "4e", 0.4949, 0.2364, 0.4931]], "relaxed_in": "r²SCAN", "starting_structure": "a guess, made by putting other elements into another crystal's structure, and relaxing or resizing it with learned potentials"}, "values": {"band_gap_eV": 4.98, "gap_type": "indirect", "valence_top_at": "near k = (0.5, 0.17, 0)", "conduction_bottom_at": "Γ", "least_direct_gap_eV": 5.08, "least_direct_gap_at": "Γ", "band_gap_with_spin_orbit_eV": 4.97, "least_direct_gap_with_spin_orbit_eV": 5.06}, "ground_state": {"method": "r²SCAN", "program": "dft", "energy_above_hull_meV_per_atom": 0, "band_gap_eV": 3.92, "band_gap_with_spin_orbit_eV": 3.92, "magnetic_order": "none"}, "run_times": {"this_property": ["HSE06 single point with band energies (44 atoms, 12 k-points, bands at 7 k-points): 62 s on 32 vCPUs (AMD EPYC).", "HSE06 single point with band energies (44 atoms, 9 k-points, bands at 1 k-point): 29 s on 16 vCPUs (AMD EPYC).", "HSE06+SOC single point with band energies (44 atoms, 9 k-points, bands at 1 k-point): 2.5 min on 32 vCPUs (AMD EPYC).", "Together these used 2.0 vCPU-hours."]}}